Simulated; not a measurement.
{"series": "The 180° wall on (010), with the tetragonal pattern reversed and the polar layers in register, which is locally Pbca, moving so that the threefold oxygens pass through the cations' plane, into the next tetrahedron along c, with W in place of a cation, with a charge of +2, at (0, 0, 0) of the non-polar parent's cell, in a supercell of 168 sites", "what_changes": "the crystal", "about": "These values are gathered from the members' own records, and the series may have further members that aren't given here. A pair of members is compared in the methods that have both. The methods disagree on it if two put it in opposite orders, each by more than any stated margin, and it's otherwise too close to tell if one is within that margin. Signs are counted likewise. A percentage is null where the mean size is within the margin. Agreement between methods doesn't show that they're right.", "quantities": [{"quantity": "the defect's binding energy to the wall, in eV", "methods_and_checks": ["Plane-wave PAW DFT at 0 K in the DFT code. The structures are r²SCAN+rVV10's, and the other methods are single points on those, scaled to their own lattices. No measured binding energy was found. In cells of 1.5 to 2.25 times the area, those of 54 cases in wurtzites changed on average by 7% of their mean size (one more took another form), three in PbTiO₃ by 27% and nine in HfO₂ by 23%."], "members": [{"member": "HfO₂", "r²SCAN+rVV10": -0.009, "r²SCAN": -0.01, "PBEsol": -0.009, "LDA": -0.009, "HSE06": -0.01}, {"member": "Hf₀.₅Zr₀.₅O₂ (ordered, in planes that alternate along c)", "r²SCAN+rVV10": -0.01, "r²SCAN": -0.01, "PBEsol": -0.01, "LDA": -0.01, "HSE06": -0.01}, {"member": "ZrO₂", "r²SCAN+rVV10": -0.01, "r²SCAN": -0.011, "PBEsol": -0.01, "LDA": -0.009, "HSE06": -0.012}], "agreement": {"margin": 0.02, "all methods": {"on_each_member's_sign": {"agree": 0, "disagree": 0, "too_close_to_tell": 3}, "on_each_pair's_order": {"agree": 0, "disagree": 0, "too_close_to_tell": 3}}, "r²SCAN against r²SCAN+rVV10": {"on_each_member's_sign": {"agree": 0, "disagree": 0, "too_close_to_tell": 3}, "on_each_pair's_order": {"agree": 0, "disagree": 0, "too_close_to_tell": 3}, "mean_difference": -0.000667, "mean_absolute_difference_as_percent_of_the_mean_size": null, "mean_absolute_difference_in_changes_between_members_as_percent_of_their_mean_size": null}, "PBEsol against r²SCAN+rVV10": {"on_each_member's_sign": {"agree": 0, "disagree": 0, "too_close_to_tell": 3}, "on_each_pair's_order": {"agree": 0, "disagree": 0, "too_close_to_tell": 3}, "mean_difference": 0.0, "mean_absolute_difference_as_percent_of_the_mean_size": null, "mean_absolute_difference_in_changes_between_members_as_percent_of_their_mean_size": null}, "LDA against r²SCAN+rVV10": {"on_each_member's_sign": {"agree": 0, "disagree": 0, "too_close_to_tell": 3}, "on_each_pair's_order": {"agree": 0, "disagree": 0, "too_close_to_tell": 3}, "mean_difference": 0.000333, "mean_absolute_difference_as_percent_of_the_mean_size": null, "mean_absolute_difference_in_changes_between_members_as_percent_of_their_mean_size": null}, "HSE06 against r²SCAN+rVV10": {"on_each_member's_sign": {"agree": 0, "disagree": 0, "too_close_to_tell": 3}, "on_each_pair's_order": {"agree": 0, "disagree": 0, "too_close_to_tell": 3}, "mean_difference": -0.001, "mean_absolute_difference_as_percent_of_the_mean_size": null, "mean_absolute_difference_in_changes_between_members_as_percent_of_their_mean_size": null}}}, {"quantity": "the barrier of the step through the defect, as the mean of its two directions, less the clean wall's, in eV", "methods_and_checks": ["Plane-wave PAW DFT at 0 K in the DFT code. The structures are r²SCAN+rVV10's, and the other methods are single points on those, scaled to their own lattices. These barriers are for a periodic cell, and none has been checked against a measurement. In AlN eight defects' effects on one changed by 100% of their mean size, on average, in a cell of twice the area."], "members": [{"member": "HfO₂", "r²SCAN+rVV10": 0.159, "r²SCAN": 0.138, "PBEsol": 0.176, "LDA": 0.212, "HSE06": 0.146}, {"member": "Hf₀.₅Zr₀.₅O₂ (ordered, in planes that alternate along c)", "r²SCAN+rVV10": 0.164, "r²SCAN": 0.142, "PBEsol": 0.181, "LDA": 0.217, "HSE06": 0.146}, {"member": "ZrO₂", "r²SCAN+rVV10": 0.174, "r²SCAN": 0.152, "PBEsol": 0.196, "LDA": 0.228, "HSE06": 0.163}], "agreement": {"margin": 0.02, "all methods": {"on_each_member's_sign": {"agree": 3, "disagree": 0}, "on_each_pair's_order": {"agree": 0, "disagree": 0, "too_close_to_tell": 3}}, "r²SCAN against r²SCAN+rVV10": {"on_each_member's_sign": {"agree": 3, "disagree": 0}, "on_each_pair's_order": {"agree": 0, "disagree": 0, "too_close_to_tell": 3}, "mean_difference": -0.0217, "mean_absolute_difference_as_percent_of_the_mean_size": 13.1, "mean_absolute_difference_in_changes_between_members_as_percent_of_their_mean_size": null}, "PBEsol against r²SCAN+rVV10": {"on_each_member's_sign": {"agree": 3, "disagree": 0}, "on_each_pair's_order": {"agree": 0, "disagree": 0, "too_close_to_tell": 3}, "mean_difference": 0.0187, "mean_absolute_difference_as_percent_of_the_mean_size": 11.3, "mean_absolute_difference_in_changes_between_members_as_percent_of_their_mean_size": null}, "LDA against r²SCAN+rVV10": {"on_each_member's_sign": {"agree": 3, "disagree": 0}, "on_each_pair's_order": {"agree": 0, "disagree": 0, "too_close_to_tell": 3}, "mean_difference": 0.0533, "mean_absolute_difference_as_percent_of_the_mean_size": 32.2, "mean_absolute_difference_in_changes_between_members_as_percent_of_their_mean_size": null}, "HSE06 against r²SCAN+rVV10": {"on_each_member's_sign": {"agree": 3, "disagree": 0}, "on_each_pair's_order": {"agree": 0, "disagree": 0, "too_close_to_tell": 3}, "mean_difference": -0.014, "mean_absolute_difference_as_percent_of_the_mean_size": 8.5, "mean_absolute_difference_in_changes_between_members_as_percent_of_their_mean_size": null}}}, {"quantity": "the highest climb to pass the defect, in the harder direction, less the clean wall's barrier, in eV", "methods_and_checks": ["Plane-wave PAW DFT at 0 K in the DFT code. The structures are r²SCAN+rVV10's, and the other methods are single points on those, scaled to their own lattices. These barriers are for a periodic cell, and none has been checked against a measurement. In AlN eight defects' effects on one changed by 100% of their mean size, on average, in a cell of twice the area."], "members": [{"member": "HfO₂", "r²SCAN+rVV10": 0.31, "r²SCAN": 0.339, "PBEsol": 0.295, "LDA": 0.271, "HSE06": 0.353}, {"member": "Hf₀.₅Zr₀.₅O₂ (ordered, in planes that alternate along c)", "r²SCAN+rVV10": 0.293, "r²SCAN": 0.322, "PBEsol": 0.277, "LDA": 0.278, "HSE06": 0.34}, {"member": "ZrO₂", "r²SCAN+rVV10": 0.265, "r²SCAN": 0.289, "PBEsol": 0.276, "LDA": 0.284, "HSE06": 0.311}], "agreement": {"margin": 0.02, "all methods": {"on_each_member's_sign": {"agree": 3, "disagree": 0}, "on_each_pair's_order": {"agree": 0, "disagree": 0, "too_close_to_tell": 3}}, "r²SCAN against r²SCAN+rVV10": {"on_each_member's_sign": {"agree": 3, "disagree": 0}, "on_each_pair's_order": {"agree": 2, "disagree": 0, "too_close_to_tell": 1}, "mean_difference": 0.0273, "mean_absolute_difference_as_percent_of_the_mean_size": 9.4, "mean_absolute_difference_in_changes_between_members_as_percent_of_their_mean_size": 11.1}, "PBEsol against r²SCAN+rVV10": {"on_each_member's_sign": {"agree": 3, "disagree": 0}, "on_each_pair's_order": {"agree": 0, "disagree": 0, "too_close_to_tell": 3}, "mean_difference": -0.00667, "mean_absolute_difference_as_percent_of_the_mean_size": 4.8, "mean_absolute_difference_in_changes_between_members_as_percent_of_their_mean_size": 60.0}, "LDA against r²SCAN+rVV10": {"on_each_member's_sign": {"agree": 3, "disagree": 0}, "on_each_pair's_order": {"agree": 0, "disagree": 0, "too_close_to_tell": 3}, "mean_difference": -0.0117, "mean_absolute_difference_as_percent_of_the_mean_size": 8.4, "mean_absolute_difference_in_changes_between_members_as_percent_of_their_mean_size": 128.9}, "HSE06 against r²SCAN+rVV10": {"on_each_member's_sign": {"agree": 3, "disagree": 0}, "on_each_pair's_order": {"agree": 2, "disagree": 0, "too_close_to_tell": 1}, "mean_difference": 0.0453, "mean_absolute_difference_as_percent_of_the_mean_size": 15.7, "mean_absolute_difference_in_changes_between_members_as_percent_of_their_mean_size": 8.9}}}]}